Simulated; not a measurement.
{"series": "Core-level shifts of the host's atoms around an interstitial guest in zircon, ZrSiO₄", "what_changes": "the guest and the charge, and with them at times the shape or the kind of site", "about": "These values are gathered from the members' own records, and the series may have further members that aren't given here. A pair of members is compared in the methods that have both. The methods disagree on it if two put it in opposite orders, each by more than any stated margin, and it's otherwise too close to tell if one is within that margin. Signs are counted likewise. A percentage is null where the mean size is within the margin. Agreement between methods doesn't show that they're right.", "quantities": [{"quantity": "the O 1s shift of any O that is bonded to H, or else of the defect's own O, or else of the one whose bonds it changes most, or if our count of bonds finds none, of the one within 5.5 Å that has the largest initial-state shift, against its own site in the perfect crystal (or, if it's on none, the mean of the sites), in eV", "methods_and_checks": ["Each is a ΔSCF shift in VASP, with a whole core hole, on r²SCAN's structure in a cell of 180 sites, and is positive for a higher binding energy. A small v is a vacancy. This method missed its lab check: r²SCAN's shifts of hosts' atoms were a mean 56% off those measured for the same bonds at surfaces, at interfaces and in films, mostly too large at charged defects and too small at neutral ones, and its shifts of guests were 89% off. That of Si–H in silicon had the wrong sign, and no metal's line was checked."], "members": [{"member": "H_i(+1)", "note": "The O is on or near a site of its own, 1.0 Å from the nearest part of the defect, and has 1 H at 1.00 Å, 1 Si at 1.71 Å and 2 Zr at 2.32 to 2.49 Å.", "r²SCAN": 2.8, "HSE06": 2.84, "PBEsol": 2.61}, {"member": "H_i(-1)", "note": "The O is on or near a site of its own, 3.3 Å from the nearest part of the defect, and has 1 Si at 1.71 Å and 2 Zr at 2.14 to 2.26 Å. It was chosen for its initial-state shift.", "r²SCAN": -0.91, "HSE06": -0.94, "PBEsol": -0.86}], "agreement": {"margin": 0.1, "all methods": {"on_each_member's_sign": {"agree": 2, "disagree": 0}, "on_each_pair's_order": {"agree": 1, "disagree": 0}}, "HSE06 against r²SCAN": {"on_each_member's_sign": {"agree": 2, "disagree": 0}, "on_each_pair's_order": {"agree": 1, "disagree": 0}, "mean_difference": 0.005, "mean_absolute_difference_as_percent_of_the_mean_size": 1.9, "mean_absolute_difference_in_changes_between_members_as_percent_of_their_mean_size": 1.9}, "PBEsol against r²SCAN": {"on_each_member's_sign": {"agree": 2, "disagree": 0}, "on_each_pair's_order": {"agree": 1, "disagree": 0}, "mean_difference": -0.07, "mean_absolute_difference_as_percent_of_the_mean_size": 6.5, "mean_absolute_difference_in_changes_between_members_as_percent_of_their_mean_size": 6.5}}}, {"quantity": "the Si 2p shift of the defect's own Si, or else of the one whose bonds it changes most, or if our count of bonds finds none, of the one within 5.5 Å that has the largest initial-state shift, against its own site in the perfect crystal (or, if it's on none, the mean of the sites), in eV", "methods_and_checks": ["Each is a ΔSCF shift in VASP, with a whole core hole, on r²SCAN's structure in a cell of 180 sites, and is positive for a higher binding energy. A small v is a vacancy. This method missed its lab check: r²SCAN's shifts of hosts' atoms were a mean 56% off those measured for the same bonds at surfaces, at interfaces and in films, mostly too large at charged defects and too small at neutral ones, and its shifts of guests were 89% off. That of Si–H in silicon had the wrong sign, and no metal's line was checked. In our tests on a few gas molecules, the frozen core of this PAW file for Si made Si 2p shifts about 10% larger than all-electron ΔSCF's in PySCF with bonds to F or Cl, and about 20% with bonds to O."], "members": [{"member": "H_i(+1)", "note": "The Si is on or near a site of its own, 2.2 Å from the nearest part of the defect, and has 4 O at 1.60 to 1.71 Å. It was chosen for its initial-state shift.", "r²SCAN": 0.86, "HSE06": 0.88, "PBEsol": 0.81}, {"member": "H_i(-1)", "note": "The Si is on or near a site of its own, 1.6 Å from the nearest part of the defect, and has 1 H at 1.61 Å and 4 O at 1.66 to 1.71 Å.", "r²SCAN": -0.59, "HSE06": -0.6, "PBEsol": -0.59}], "agreement": {"margin": 0.1, "all methods": {"on_each_member's_sign": {"agree": 2, "disagree": 0}, "on_each_pair's_order": {"agree": 1, "disagree": 0}}, "HSE06 against r²SCAN": {"on_each_member's_sign": {"agree": 2, "disagree": 0}, "on_each_pair's_order": {"agree": 1, "disagree": 0}, "mean_difference": 0.005, "mean_absolute_difference_as_percent_of_the_mean_size": 2.1, "mean_absolute_difference_in_changes_between_members_as_percent_of_their_mean_size": 2.1}, "PBEsol against r²SCAN": {"on_each_member's_sign": {"agree": 2, "disagree": 0}, "on_each_pair's_order": {"agree": 1, "disagree": 0}, "mean_difference": -0.025, "mean_absolute_difference_as_percent_of_the_mean_size": 3.4, "mean_absolute_difference_in_changes_between_members_as_percent_of_their_mean_size": 3.4}}}, {"quantity": "the Zr 3d shift of the defect's own Zr, or else of the one whose bonds it changes most, or if our count of bonds finds none, of the one within 5.5 Å that has the largest initial-state shift, against its own site in the perfect crystal (or, if it's on none, the mean of the sites), in eV", "methods_and_checks": ["Each is a ΔSCF shift in VASP, with a whole core hole, on r²SCAN's structure in a cell of 180 sites, and is positive for a higher binding energy. A small v is a vacancy. This method missed its lab check: r²SCAN's shifts of hosts' atoms were a mean 56% off those measured for the same bonds at surfaces, at interfaces and in films, mostly too large at charged defects and too small at neutral ones, and its shifts of guests were 89% off. That of Si–H in silicon had the wrong sign, and no metal's line was checked."], "members": [{"member": "H_i(+1)", "note": "The Zr is on or near a site of its own, 2.9 Å from the nearest part of the defect, and has 8 O at 2.09 to 2.49 Å. It was chosen for its initial-state shift.", "r²SCAN": 0.45, "HSE06": 0.48, "PBEsol": 0.43}, {"member": "H_i(-1)", "note": "The Zr is on or near a site of its own, 4.1 Å from the nearest part of the defect, and has 8 O at 2.13 to 2.29 Å. It was chosen for its initial-state shift.", "r²SCAN": -0.55, "HSE06": -0.56, "PBEsol": -0.52}], "agreement": {"margin": 0.1, "all methods": {"on_each_member's_sign": {"agree": 2, "disagree": 0}, "on_each_pair's_order": {"agree": 1, "disagree": 0}}, "HSE06 against r²SCAN": {"on_each_member's_sign": {"agree": 2, "disagree": 0}, "on_each_pair's_order": {"agree": 1, "disagree": 0}, "mean_difference": 0.01, "mean_absolute_difference_as_percent_of_the_mean_size": 4.0, "mean_absolute_difference_in_changes_between_members_as_percent_of_their_mean_size": 4.0}, "PBEsol against r²SCAN": {"on_each_member's_sign": {"agree": 2, "disagree": 0}, "on_each_pair's_order": {"agree": 1, "disagree": 0}, "mean_difference": 0.005, "mean_absolute_difference_as_percent_of_the_mean_size": 5.0, "mean_absolute_difference_in_changes_between_members_as_percent_of_their_mean_size": 5.0}}}]}